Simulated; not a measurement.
{"series": "Pairs of Sc on a site of Si with a defect on a site of C in 4H-SiC, at the charge -1", "what_changes": "the partner", "about": "These values are gathered from the members' own records, and the series may have further members that aren't given here. A pair of members is compared in the methods that have both. The methods disagree on it if two put it in opposite orders, each by more than any stated margin, and it's otherwise too close to tell if one is within that margin. Signs are counted likewise. A percentage is null where the mean size is within the margin. Agreement between methods doesn't show that they're right.", "quantities": [{"quantity": "the relaxation volume with the Fermi level tied to the valence band's edge, in Å³", "methods_and_checks": ["Plane-wave PAW DFT, from supercells' stresses, with each method on its own lattice. Against measurements, and as a share of their mean size, HSE06 missed the volumes of 12 dopants in Si, Ge, GaAs and diamond by 20% on average, the pressure shifts of 16 levels in Si, Ge, GaAs and InP by 19%, and the traceless dipoles of 6 defects in Si and diamond by 26%, with every clear sign right. Most of those levels' shifts are largely the band's own. No other host was checked, and so no oxide or nitride."], "members": [{"member": "B on a site of C", "HSE06": 13.5, "DD-r²SCAN": 13.6, "r²SCAN": 13.5}, {"member": "O on a site of C", "HSE06": 11.1, "DD-r²SCAN": 11.2, "r²SCAN": 11.1}, {"member": "a vacancy of C", "HSE06": 4.7, "DD-r²SCAN": 5.0, "r²SCAN": 4.9}], "agreement": {"margin": 0.7, "all methods": {"on_each_member's_sign": {"agree": 3, "disagree": 0}, "on_each_pair's_order": {"agree": 3, "disagree": 0}}, "DD-r²SCAN against HSE06": {"on_each_member's_sign": {"agree": 3, "disagree": 0}, "on_each_pair's_order": {"agree": 3, "disagree": 0}, "mean_difference": 0.167, "mean_absolute_difference_as_percent_of_the_mean_size": 1.7, "mean_absolute_difference_in_changes_between_members_as_percent_of_their_mean_size": 2.3}, "r²SCAN against HSE06": {"on_each_member's_sign": {"agree": 3, "disagree": 0}, "on_each_pair's_order": {"agree": 3, "disagree": 0}, "mean_difference": 0.0667, "mean_absolute_difference_as_percent_of_the_mean_size": 0.7, "mean_absolute_difference_in_changes_between_members_as_percent_of_their_mean_size": 2.3}}}]}